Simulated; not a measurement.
{"material": "P2/c ScTaO₄(11-1) on C2/c BiO₂(11-1)", "family": "junctions of semiconductors and insulators", "design": {"substrate": "BiO2", "film": "ScTaO4", "fit": 1}, "method": "One abrupt interface between two stoichiometric slabs in vacuum, at 0 K, with the film strained to the substrate. Indices are on the axes of each space group's standard setting. Each crystal was relaxed beforehand in r²SCAN+rVV10 in VASP. The learned potential PET-MAD ranked its faces and endings, and with D3 chose the arrangement, and but for magnetic metals and some other magnets set the film's thinning and inner displacements and each slab's far face, which DFT holds as they are. r²SCAN+rVV10 in our DFT code (PAW, 480 eV, dipole correction) relaxed up to 6 Å on each side of the interface, and the same atoms of each slab alone, for up to three pairs of endings. The values are those of the pair with the highest work of separation less the cost of its two cuts, which is the potential's less what the bare slabs gain in DFT. Band edges are those of the unstrained bulk crystals in HSE06, plus any spin–orbit shift from r²SCAN in VASP, lined up by the atoms' potentials in each slab's middle, and followed to the interface along any field there.", "check_against_measurements": {"summary": "The valence offsets were compared with published measurements on 103 pairs, whatever face was measured, and the conduction offsets on 40, many of them derived from measured gaps. They were 0.91 and 0.93 eV off (root mean square). Half of the valence offsets were within 0.38 eV, but 19 missed by over 1 eV, and the worst by 3.9 eV. Sorted afterwards, those with a face that is said to be made neutral by a partly filled plane, or with a warning of a field, did no better than predicting no change, and those with a gap of over 6 eV were about 1.2 eV off. The work and the dipole are unchecked. About a fifth of the library was added after this comparison: most of its magnets, ordered alloys and semimetals, every crystal of over 24 atoms, and those with Pr, Nd or a noble gas.", "properties": {"valence offset": {"bar": "missed, with a mean error in a change of 0.92 eV, against a bar of 0.35 and 1.76 for predicting no change", "least_change_taken_as_resolved": "0.95 eV"}, "conduction offset": {"bar": "missed, with a mean error in a change of 0.70 eV, against a bar of 0.35 and 1.42 for predicting no change", "least_change_taken_as_resolved": "0.95 eV"}}}, "known_limit": "Our DFT code often warns that a k-mesh, which is shifted off Γ, lacks the crystal's symmetry. For 107 bulk crystals with that warning, the HSE06 gaps were within 0.1 eV of VASP's. Its effect on the slabs is untested.", "warnings": ["Nothing tests how far the two crystals would react in time, or whether this interface could be grown. Other faces, endings or oxygen contents can give very different values."], "caution": "Some of these results are doubtful; see the notes after them.", "substrate": {"formula": "BiO2", "space_group": "C2/c", "lattice_lengths_A": [12.357, 5.165, 5.562], "face": "(11-1)", "cells_in_the_ending": 1, "outer_planes_before_relaxing": "BiO, O at 0.9 Å, O₂ at 1.8 Å, Bi₂O at 2.1 Å (the cut goes through a plane of Bi₂O₂, and leaves it partly filled, with BiO)", "on_the_relaxed_bare_face": "each element's outermost atom lies at a depth of 0.0 Å for O and 0.2 Å for Bi", "hse06_gap_eV": 2.31, "r2scan_rvv10_gap_without_spin_orbit_coupling_eV": 1.63, "spin_orbit_coupling_included": true, "bare_ionisation_energy_eV": 7.16, "bare_electron_affinity_eV": 4.85}, "film": {"formula": "ScTaO4", "space_group": "P2/c", "lattice_lengths_A": [4.803, 5.675, 5.108], "face": "(11-1)", "cells_in_the_ending": 1, "outer_planes_before_relaxing": "O₂, O at 0.4 Å, ScTaO₂ at 1.1 Å, ScTa at 1.4 Å", "on_the_relaxed_bare_face": "each element's outermost atom lies at a depth of 0.0 Å for O, 0.8 Å for Sc and 0.9 Å for Ta", "note": "The lattice lengths are the unstrained crystal's, and the bare levels the strained film's.", "hse06_gap_eV": 5.79, "r2scan_rvv10_gap_without_spin_orbit_coupling_eV": 4.66, "spin_orbit_coupling_included": true, "bare_ionisation_energy_eV": 8.63, "bare_electron_affinity_eV": 2.83}, "fit": "1 cell of ScTaO₄(11-1) on 1 of BiO₂(11-1), with [101] along [1-10], in 44.7 Å² and 132 atoms; the film is strained by −0.2% and −3.3% in the plane and +1.5% along its normal", "values": {"valence_offset_eV": -0.62, "conduction_offset_eV": 2.86, "work_of_separation_J_per_m2": 0.79, "shortest_distance_across_A": 1.93, "interface_dipole_eV": 0.84, "alignment": "straddling (type I), with the lower conduction edge in BiO₂ and the higher valence edge in BiO₂"}, "standard_errors": {}, "definitions": {"valence_offset_eV": "The film's valence edge less the substrate's.", "conduction_offset_eV": "The film's conduction edge less the substrate's.", "work_of_separation_J_per_m2": "The energy to part the interface into two relaxed slabs, with the film still strained.", "shortest_distance_across_A": "The shortest distance between an atom of the substrate and one of the film.", "interface_dipole_eV": "How far joining raises the film's levels against the substrate's, from where a common vacuum level puts them."}, "search": ["the learned potential PET-MAD, with D3's dispersion, relaxed 32 placings, and has a work of separation of 0.86 J/m² for this one", "BiO₂ ends, before relaxing and in one cell of its face, in BiO, O at 0.9 Å, O₂ at 1.8 Å, Bi₂O at 2.1 Å (the cut goes through a plane of Bi₂O₂, and leaves it partly filled, with BiO)", "ScTaO₄ ends, before relaxing and in one cell of its face, in O₂, O at 0.4 Å, ScTaO₂ at 1.1 Å, ScTa at 1.4 Å"], "other_endings": [], "bonding": "shortest distance across 1.93 Å (Ta–O, the film's atom first); contacts within 1.17 times their covalent radii and 0.7 Å of both atoms' shortest: Ta–O 2.2 per nm² at 1.93 Å, O–Bi 2.2 per nm² at 2.29 Å", "structure": {"cell_A": [[6.696, 0.0, 0.0], [-3.074, 6.671, 0.0], [0.0, 0.0, 51.2]], "symbols": "O Bi O O O Bi Bi O O O O Bi Bi O O O O Bi Bi O O O O Bi Bi O O O O Bi Bi O O O O Bi Bi O O O O Bi Bi O O O O Bi Bi O O O O Bi Bi O O O Bi O O O O Sc Ta O O Ta Sc O O O O O O Sc Ta O O Sc Ta O O O O O O Sc Ta O O Ta Sc O O O O O O Sc Ta O O Ta Sc O O O O O O Sc Ta O O Ta Sc O O O O O O Sc Ta O O Sc Ta O O O", "substrate_atoms": 60, "positions_from_the_learned_potential_A": [[3.96, 3.48, 6.83], [-0.62, 3.84, 7.02], [-0.66, 5.94, 7.23], [3.41, 5.75, 8.69], [1.19, 3.73, 8.58], [1.6, 0.11, 8.9], [3.25, 3.61, 8.75], [-1.3, 3.58, 9.01], [3.15, 1.49, 9.1], [0.21, 1.31, 9.87], [-0.77, 5.84, 10.57], [0.17, 3.35, 10.62], [5.12, 0.08, 10.7], [2.9, 4.09, 10.8], [5.04, 2.14, 11.42], [1.92, 1.86, 12.2], [3.35, 6.52, 12.45], [3.62, 3.13, 12.57], [-1.27, 6.46, 12.57], [0.81, 6.41, 12.68], [-1.37, 4.38, 12.93], [2.2, 4.15, 13.7], [4.25, 2.13, 14.32], [2.15, 6.22, 14.4], [0.39, 2.96, 14.5], [1.36, 0.38, 14.58], [0.34, 5.03, 15.21], [3.91, 4.79, 15.98], [1.72, 2.77, 16.22], [-1.08, 6.05, 16.34], [3.8, 2.71, 16.34], [-0.82, 2.66, 16.45], [3.69, 0.63, 16.69], [0.57, 0.4, 17.47], [-0.46, 5.05, 18.09], [0.52, 2.46, 18.17], [2.38, 5.88, 18.27], [3.35, 3.29, 18.35], [5.4, 1.27, 18.97], [2.28, 1.04, 19.75], [3.72, 5.69, 19.99], [3.99, 2.3, 20.11], [-0.91, 5.64, 20.06], [1.16, 5.53, 20.25], [-1.01, 3.56, 20.48], [2.58, 3.31, 21.29], [4.57, 1.25, 21.86], [2.5, 5.38, 21.96], [0.79, 2.13, 22.06], [-1.36, 6.31, 22.06], [0.72, 4.16, 22.89], [4.47, 3.87, 23.29], [2.12, 1.91, 23.88], [-0.78, 5.32, 23.74], [4.2, 1.86, 23.88], [-0.43, 1.57, 23.91], [0.91, 6.45, 24.26], [-2.2, 6.03, 25.01], [0.76, 1.31, 25.66], [4.54, 2.49, 25.88], [0.23, 4.2, 44.28], [4.14, 4.44, 44.37], [1.89, 6.5, 44.2], [3.75, 6.33, 43.49], [-1.43, 3.31, 43.41], [2.1, 0.31, 43.68], [-0.12, 1.8, 43.47], [0.5, 5.81, 43.28], [1.78, 2.5, 43.14], [3.82, 2.3, 42.65], [1.85, 4.41, 42.33], [-1.02, 4.54, 42.07], [3.58, 6.33, 41.44], [0.81, 6.46, 41.37], [1.65, 1.84, 41.16], [3.65, 1.69, 40.58], [2.11, 5.07, 40.52], [5.63, 2.25, 40.44], [3.48, 3.81, 40.19], [-1.26, 4.4, 40.04], [0.31, 1.04, 40.09], [0.74, 4.25, 39.53], [-1.35, 6.34, 39.32], [2.57, 6.43, 39.15], [3.49, 1.59, 38.43], [0.74, 1.71, 38.26], [-1.41, 3.74, 38.03], [0.56, 3.61, 37.46], [2.09, 0.3, 37.48], [2.53, 4.16, 37.36], [0.39, 5.73, 37.17], [3.92, 2.93, 37.04], [2.37, 6.28, 37.07], [-2.36, 6.15, 36.5], [5.27, 1.52, 36.27], [2.52, 1.63, 36.1], [0.37, 3.46, 35.38], [4.31, 3.58, 35.21], [2.17, 5.61, 34.98], [4.13, 5.48, 34.4], [5.66, 2.17, 34.43], [-0.58, 6.03, 34.31], [0.35, 0.93, 34.11], [0.8, 4.8, 33.99], [2.33, 1.48, 34.02], [4.3, 1.35, 33.44], [2.15, 3.39, 33.22], [-0.6, 3.5, 33.04], [3.98, 5.31, 32.35], [1.22, 5.48, 32.19], [2.14, 0.84, 31.96], [4.09, 0.67, 31.26], [2.58, 4.09, 31.43], [6.07, 1.24, 31.26], [3.89, 2.8, 31.06], [0.79, 0.03, 30.94], [-0.87, 3.36, 30.91], [1.15, 3.29, 30.46], [-0.9, 5.31, 30.22], [2.99, 5.41, 30.03], [3.97, 0.54, 29.24], [1.19, 0.71, 29.18], [-0.98, 2.71, 28.79], [1.07, 2.67, 28.56], [-0.49, 5.92, 28.31], [2.96, 3.12, 28.1], [0.86, 4.67, 27.83], [2.85, 5.29, 27.99], [4.4, 1.82, 27.66], [-1.94, 5.14, 27.53], [5.74, 0.44, 27.11], [2.83, 0.63, 26.99]], "relaxed_positions_A": [[3.96, 3.48, 6.83], [-0.62, 3.84, 7.02], [-0.66, 5.94, 7.23], [3.41, 5.75, 8.69], [1.19, 3.73, 8.58], [1.6, 0.11, 8.9], [3.25, 3.61, 8.75], [-1.3, 3.58, 9.01], [3.15, 1.49, 9.1], [0.21, 1.31, 9.87], [-0.77, 5.84, 10.57], [0.17, 3.35, 10.62], [5.12, 0.08, 10.7], [2.9, 4.09, 10.8], [5.04, 2.14, 11.42], [1.92, 1.86, 12.2], [3.35, 6.52, 12.45], [3.62, 3.13, 12.57], [-1.27, 6.46, 12.57], [0.81, 6.41, 12.68], [-1.37, 4.38, 12.93], [2.2, 4.15, 13.7], [4.25, 2.13, 14.32], [2.15, 6.22, 14.4], [0.39, 2.96, 14.5], [1.36, 0.38, 14.58], [0.34, 5.03, 15.21], [3.91, 4.79, 15.98], [1.72, 2.77, 16.22], [-1.08, 6.05, 16.34], [3.8, 2.71, 16.34], [-0.82, 2.66, 16.45], [3.69, 0.63, 16.69], [0.57, 0.4, 17.47], [-0.46, 5.05, 18.09], [0.52, 2.46, 18.17], [2.38, 5.88, 18.27], [3.35, 3.29, 18.35], [5.4, 1.27, 18.97], [2.28, 1.04, 19.75], [3.72, 5.69, 19.99], [3.99, 2.3, 20.12], [-0.91, 5.64, 20.06], [1.16, 5.55, 20.24], [-1.0, 3.56, 20.43], [2.57, 3.31, 21.26], [4.59, 1.25, 21.84], [2.49, 5.37, 21.98], [0.81, 2.09, 22.08], [-1.36, 6.29, 22.05], [0.71, 4.14, 22.85], [4.48, 3.84, 23.25], [2.13, 1.9, 23.86], [-0.77, 5.28, 23.73], [4.2, 1.85, 23.88], [-0.43, 1.54, 23.9], [0.94, 6.41, 24.18], [-2.21, 5.99, 24.97], [0.74, 1.24, 25.69], [4.55, 2.5, 25.84], [0.25, 4.22, 44.26], [4.16, 4.45, 44.35], [1.91, 6.51, 44.19], [3.78, 6.35, 43.48], [-1.41, 3.33, 43.4], [2.12, 0.33, 43.66], [-0.1, 1.82, 43.45], [0.52, 5.82, 43.26], [1.8, 2.51, 43.13], [3.84, 2.32, 42.63], [1.88, 4.42, 42.32], [-1.0, 4.56, 42.05], [3.6, 6.34, 41.43], [0.83, 6.48, 41.35], [1.67, 1.86, 41.14], [3.67, 1.7, 40.57], [2.13, 5.08, 40.51], [5.65, 2.27, 40.42], [3.5, 3.83, 40.17], [-1.24, 4.42, 40.03], [0.33, 1.05, 40.07], [0.76, 4.27, 39.52], [-1.33, 6.36, 39.31], [2.59, 6.45, 39.13], [3.51, 1.6, 38.41], [0.76, 1.72, 38.24], [-1.39, 3.76, 38.01], [0.58, 3.63, 37.44], [2.11, 0.31, 37.47], [2.56, 4.17, 37.34], [0.41, 5.75, 37.15], [3.94, 2.94, 37.03], [2.39, 6.3, 37.05], [-2.34, 6.17, 36.48], [5.29, 1.53, 36.25], [2.54, 1.65, 36.08], [0.39, 3.47, 35.36], [4.34, 3.59, 35.19], [2.19, 5.63, 34.96], [4.15, 5.5, 34.39], [5.69, 2.18, 34.42], [-0.56, 6.05, 34.29], [0.37, 0.95, 34.1], [0.82, 4.81, 33.97], [2.35, 1.5, 34.0], [4.32, 1.37, 33.43], [2.17, 3.41, 33.2], [-0.58, 3.52, 33.03], [4.01, 5.32, 32.31], [1.24, 5.49, 32.16], [2.16, 0.86, 31.92], [4.12, 0.69, 31.26], [2.6, 4.1, 31.42], [6.09, 1.26, 31.23], [3.91, 2.82, 31.02], [0.8, 0.04, 30.92], [-0.84, 3.39, 30.95], [1.17, 3.3, 30.45], [-0.88, 5.31, 30.19], [3.0, 5.42, 30.01], [4.0, 0.55, 29.19], [1.2, 0.71, 29.14], [-0.97, 2.7, 28.74], [1.07, 2.69, 28.56], [-0.5, 5.92, 28.29], [2.98, 3.12, 28.07], [0.88, 4.68, 27.83], [2.86, 5.3, 27.97], [4.4, 1.84, 27.65], [-1.93, 5.14, 27.49], [5.76, 0.43, 27.03], [2.84, 0.62, 26.94]], "largest_force_eV_per_A": 0.062}, "notes_on_the_results": {"warnings": ["BiO₂'s bare levels, and so the dipole, are those of its partly filled plane, and may be far from a real surface's. So may the line-up, where the crystals hardly bond."]}, "run_times": ["structure search with the learned potential PET-MAD and D3 (132 atoms): 374 s on 16 vCPUs (AMD EPYC).", "r²SCAN+rVV10 potentials and edges of a bulk crystal in our DFT code, 2 runs (12 atoms): 5 to 20 s each on 16 vCPUs (AMD EPYC).", "HSE06 band edges of a bulk crystal in our DFT code, 2 runs (12 atoms): 11 to 13 s each on 16 vCPUs (AMD EPYC).", "r²SCAN+rVV10 relaxation of a slab in our DFT code, 3 runs (60 to 132 atoms): 129 to 867 s each on 16 vCPUs (Intel Xeon).", "r²SCAN+rVV10 single point of a slab in our DFT code, 3 runs (60 to 132 atoms): 53 to 197 s each on 16 vCPUs (AMD EPYC, Intel Xeon)."]}